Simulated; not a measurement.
{"material": "Pm-3m TiTc(110) on Cmcm InBr(010)", "family": "metals on semiconductors and insulators", "design": {"substrate": "InBr", "film": "TiTc", "fit": 1}, "method": "One abrupt interface between two stoichiometric slabs in vacuum, at 0 K, with the film strained to the substrate. Indices are on the axes of each space group's standard setting. Each crystal was relaxed beforehand in r²SCAN+rVV10 in VASP. The learned potential PET-MAD ranked its faces and endings, and with D3 chose the arrangement, and but for magnetic metals and some other magnets set the film's thinning and inner displacements and each slab's far face, which DFT holds as they are. r²SCAN+rVV10 in our DFT code (PAW, 480 eV, dipole correction) relaxed up to 6 Å on each side of the interface, and the same atoms of each slab alone, for up to three pairs of endings. The values are those of the pair with the highest work of separation less the cost of its two cuts, which is the potential's less what the bare slabs gain in DFT. Band edges are those of the unstrained bulk crystals in HSE06, plus any spin–orbit shift from r²SCAN in VASP, lined up by the atoms' potentials in each slab's middle, and followed to the interface along any field there.", "check_against_measurements": {"summary": "The barriers were compared with published measurements on 249 pairs, whatever face was measured and with a pair's two barriers related by its measured gap, and were 0.45 eV off for electrons and 0.53 for holes (root mean square), with the largest misses on wide gaps. Their differences between two substrates under one metal beat predicting none, though for electrons only narrowly without the gaps of over 5 eV, but those between two metals on one substrate didn't: they were 0.44 eV off against 0.38, though 70% of those measured at 0.2 eV or more had the right sign. The works were compared with those of 62 pairs, mostly from liquid drops on ceramics or glass and then raised by 28% (the median by which the solid metals' calculated surface energies exceed their liquids' measured surface tensions), and were 0.76 J/m² too high on average, most of all on nitrides, SiC and diamond, and their differences were worse than predicting none (1.04 against 0.54 J/m²). The dipole is unchecked. Where two metals' barriers were calculated to differ by 0.65 eV or more, the measured difference was typically a third of that, so a ranking of metals is the calculation's, and may not hold in real contacts. The 25 electron barriers that were calculated at 0.6 eV or less, with 1.5 eV or more for holes, were 0.5 eV too low on average. About a fifth of the library was added after this comparison: most of its magnets, ordered alloys and semimetals, every crystal of over 24 atoms, and those with Pr, Nd or a noble gas. Eleven electron barriers with those metals, seven of them Cr's, were then 0.77 eV off, or 0.43 without Cr on BN, which was 2.2 eV too low. Three more were stopped unfinished.", "properties": {"electron barrier": {"bar": "missed, with an error in a change of substrate of 0.63 eV, against a bar of 0.40 and 1.31 for predicting no change", "least_change_taken_as_resolved": "0.65 eV"}, "hole barrier": {"bar": "missed, with an error in a change of substrate of 0.80 eV, against a bar of 0.40 and 1.71 for predicting no change", "least_change_taken_as_resolved": "0.8 eV"}}, "failed": {"a barrier's change between two metals on one substrate": "an error of 0.44 eV, against a bar of 0.40 and 0.38 for predicting no change", "work of separation": "an error in a change of 1.04 J/m², against a bar of 0.45 and 0.54 for predicting no change"}}, "known_limit": "Against measurements of liquid metals on crystals with a gap, this method's works of separation did worse than predicting no change. They are those of ideal, clean faces, and can be many times the measured ones, above all on diamond, SiC and nitrides. Our DFT code often warns that a k-mesh, which is shifted off Γ, lacks the crystal's symmetry. For 107 bulk crystals with that warning, the HSE06 gaps were within 0.1 eV of VASP's. Its effect on the slabs is untested.", "warnings": ["Nothing tests how far the two crystals would react in time, or whether this interface could be grown. Other faces, endings or oxygen contents can give very different values."], "caution": "Some of these results are doubtful; see the notes after them.", "substrate": {"formula": "InBr", "space_group": "Cmcm", "lattice_lengths_A": [4.499, 12.216, 4.54], "face": "(010)", "cells_in_the_ending": 1, "outer_planes_before_relaxing": "In, Br at 0.6 Å, Br at 3.0 Å", "on_the_relaxed_bare_face": "each element's outermost atom lies at a depth of 0.0 Å for In and 0.6 Å for Br", "hse06_gap_eV": 1.31, "r2scan_rvv10_gap_without_spin_orbit_coupling_eV": 1.1, "spin_orbit_coupling_included": true, "bare_ionisation_energy_eV": 4.47, "bare_electron_affinity_eV": 3.16}, "film": {"formula": "TiTc", "space_group": "Pm-3m", "lattice_lengths_A": [3.088, 3.088, 3.088], "face": "(110)", "cells_in_the_ending": 1, "outer_planes_before_relaxing": "TiTc, TiTc at 2.2 Å", "on_the_relaxed_bare_face": "each element's outermost atom lies at a depth of 0.0 Å for Tc and 0.1 Å for Ti", "note": "The lattice lengths are the unstrained crystal's, and the bare levels the strained film's.", "bare_work_function_eV": 4.61}, "fit": "3 cells of TiTc(110) on 2 of InBr(010), with [1-10] along [100], in 40.9 Å² and 68 atoms; the film is strained by +3.0% and −2.0% in the plane and −0.8% along its normal", "values": {"electron_barrier_eV": 0.02, "hole_barrier_eV": 1.29, "work_of_separation_J_per_m2": 1.33, "shortest_distance_across_A": 2.58, "interface_dipole_eV": 1.43}, "standard_errors": {"electron_barrier_eV": 0.2, "hole_barrier_eV": 0.2, "interface_dipole_eV": 0.2}, "definitions": {"electron_barrier_eV": "The substrate's conduction edge less the Fermi level.", "hole_barrier_eV": "The Fermi level less the substrate's valence edge.", "work_of_separation_J_per_m2": "The energy to part the interface into two relaxed slabs, with the film still strained.", "shortest_distance_across_A": "The shortest distance between an atom of the substrate and one of the film.", "interface_dipole_eV": "How far joining raises the film's levels against the substrate's, from where a common vacuum level puts them.", "standard_errors": "Rough allowances for tied endings, a field in a slab, charge in r²SCAN's bands or a semimetal's gap on the k-mesh. They aren't statistical, and leave out the method's own error."}, "search": ["the learned potential PET-MAD, with D3's dispersion, relaxed 32 placings, and has a work of separation of 1.36 J/m² for this one", "InBr ends, before relaxing and in one cell of its face, in In, Br at 0.6 Å, Br at 3.0 Å", "TiTc ends, before relaxing and in one cell of its face, in TiTc, TiTc at 2.2 Å"], "other_endings": [], "bonding": "shortest distance across 2.58 Å (Tc–In, the film's atom first); contacts within 1.17 times their covalent radii and 0.7 Å of both atoms' shortest: Tc–In 4.9 per nm² at 2.58–2.61 Å, Ti–Br 4.9 per nm² at 2.67–2.69 Å, Tc–Br 4.9 per nm² at 2.96–3.11 Å", "structure": {"cell_A": [[4.499, 0.0, 0.0], [0.0, 9.08, 0.0], [0.0, 0.0, 50.4]], "symbols": "In Br Br In In Br Br In In Br Br In In Br Br In In Br Br In In Br Br In In Br Br In In Br Br In Ti Tc Ti Tc Ti Tc Ti Tc Ti Tc Ti Tc Ti Tc Ti Tc Ti Tc Ti Tc Ti Tc Ti Tc Ti Tc Ti Tc Ti Tc Ti Tc Ti Tc Ti Tc", "substrate_atoms": 32, "positions_from_the_learned_potential_A": [[0.0, 3.4, 7.4], [2.25, 1.14, 7.99], [0.0, 3.41, 10.39], [2.25, 1.14, 10.97], [2.25, 3.4, 13.55], [0.0, 1.14, 14.14], [2.25, 3.4, 16.53], [0.0, 1.14, 17.13], [4.5, 3.4, 19.65], [2.25, 1.14, 20.25], [0.0, 3.4, 22.64], [2.25, 1.14, 23.23], [2.23, 3.26, 25.65], [4.49, 1.25, 26.39], [2.23, 3.66, 28.45], [4.46, 1.82, 29.81], [0.0, 7.94, 7.4], [2.25, 5.68, 7.99], [0.0, 7.95, 10.39], [2.25, 5.68, 10.97], [2.25, 7.94, 13.55], [0.0, 5.67, 14.14], [2.25, 7.94, 16.53], [0.0, 5.67, 17.13], [4.5, 7.94, 19.65], [2.25, 5.67, 20.25], [0.0, 7.94, 22.64], [2.25, 5.67, 23.23], [2.24, 7.95, 25.75], [4.48, 6.41, 27.17], [2.24, 8.0, 30.16], [4.49, 5.36, 29.8], [4.41, 6.43, 42.93], [2.15, 7.94, 43.0], [2.15, 6.43, 40.86], [4.4, 7.95, 40.88], [4.4, 6.43, 38.72], [2.16, 7.95, 38.73], [2.16, 6.44, 36.56], [4.4, 7.95, 36.56], [4.4, 6.46, 34.39], [2.15, 7.95, 34.33], [2.16, 6.4, 32.28], [4.4, 7.96, 32.2], [4.41, 0.37, 42.93], [2.15, 1.89, 43.0], [2.15, 0.38, 40.86], [4.4, 1.89, 40.88], [4.4, 0.38, 38.72], [2.16, 1.89, 38.73], [2.15, 0.37, 36.57], [4.4, 1.89, 36.58], [4.4, 0.35, 34.42], [2.15, 1.9, 34.41], [2.15, 0.43, 32.31], [4.4, 1.92, 32.39], [4.41, 3.4, 42.93], [2.15, 4.91, 43.0], [2.15, 3.41, 40.86], [4.4, 4.92, 40.88], [4.4, 3.41, 38.72], [2.16, 4.92, 38.73], [2.15, 3.41, 36.59], [4.4, 4.93, 36.58], [4.4, 3.41, 34.49], [2.15, 4.92, 34.39], [2.15, 3.42, 32.31], [4.4, 4.9, 32.32]], "relaxed_positions_A": [[0.0, 3.4, 7.4], [2.25, 1.14, 7.99], [0.0, 3.41, 10.39], [2.25, 1.14, 10.97], [2.25, 3.4, 13.55], [0.0, 1.14, 14.14], [2.25, 3.4, 16.53], [0.0, 1.14, 17.13], [4.5, 3.4, 19.65], [2.25, 1.14, 20.25], [0.0, 3.4, 22.64], [2.25, 1.14, 23.23], [2.23, 3.29, 25.7], [4.49, 1.24, 26.29], [2.22, 3.54, 28.48], [4.47, 1.67, 29.77], [0.0, 7.94, 7.4], [2.25, 5.68, 7.99], [0.0, 7.95, 10.39], [2.25, 5.68, 10.97], [2.25, 7.94, 13.55], [0.0, 5.67, 14.14], [2.25, 7.94, 16.53], [0.0, 5.67, 17.13], [4.5, 7.94, 19.65], [2.25, 5.67, 20.25], [0.0, 7.94, 22.64], [2.25, 5.67, 23.23], [2.23, 7.97, 25.75], [4.48, 6.32, 27.06], [2.25, 8.0, 30.17], [4.47, 5.32, 29.76], [4.41, 6.43, 42.94], [2.16, 7.95, 43.0], [2.16, 6.44, 40.87], [4.41, 7.95, 40.89], [4.41, 6.44, 38.73], [2.16, 7.96, 38.73], [2.16, 6.45, 36.59], [4.41, 7.95, 36.56], [4.41, 6.46, 34.4], [2.16, 7.95, 34.36], [2.16, 6.39, 32.32], [4.4, 7.96, 32.2], [4.41, 0.38, 42.94], [2.16, 1.9, 43.0], [2.16, 0.39, 40.87], [4.41, 1.9, 40.89], [4.41, 0.39, 38.73], [2.16, 1.9, 38.73], [2.16, 0.38, 36.59], [4.41, 1.9, 36.59], [4.41, 0.37, 34.42], [2.16, 1.9, 34.43], [2.15, 0.45, 32.35], [4.41, 1.91, 32.37], [4.41, 3.41, 42.94], [2.16, 4.92, 43.0], [2.16, 3.41, 40.87], [4.41, 4.93, 40.89], [4.41, 3.42, 38.73], [2.16, 4.93, 38.73], [2.16, 3.41, 36.58], [4.41, 4.93, 36.59], [4.41, 3.41, 34.47], [2.16, 4.93, 34.41], [2.16, 3.42, 32.32], [4.41, 4.92, 32.32]], "largest_force_eV_per_A": 0.045}, "notes_on_the_results": {"warnings": ["The Fermi level has reached r²SCAN's own conduction band, whose carriers hold it back, so the barriers are less sure. The edges are read just behind the relaxed atoms.", "The joined cell has rearranged, moving an atom of Br in InBr by 1.4 Å, and another search could end elsewhere."]}, "run_times": ["structure search with the learned potential PET-MAD and D3 (68 atoms): 64 s on 16 vCPUs (Intel Xeon).", "r²SCAN+rVV10 potentials and edges of a bulk crystal in our DFT code (4 atoms): 7 s on 16 vCPUs (AMD EPYC).", "HSE06 band edges of a bulk crystal in our DFT code (4 atoms): 8 s on 16 vCPUs (AMD EPYC).", "r²SCAN+rVV10 relaxation of a slab in our DFT code, 3 runs (32 to 68 atoms): 33 to 123 s each on 16 vCPUs (AMD EPYC).", "r²SCAN+rVV10 single point of a slab in our DFT code, 3 runs (32 to 68 atoms): 26 to 144 s each on 16 vCPUs (AMD EPYC)."]}